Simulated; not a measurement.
{"formula": "Ce2At3Br3", "space_group": "P-6", "property": "relaxed structure and formation energy", "method": {"name": "r²SCAN+rVV10", "program": "dft", "known_error": "On compounds with a large volume per atom in our tests, it missed measured formation enthalpies by 0.06 eV per atom and volumes by 1.7% on average."}, "notes": ["A learned potential took the relaxation's first steps, and DFT finished it. No distortion of lower symmetry was looked for, except any that an order of spins or orbitals brings, so the crystal may be unstable against one.", "The hull is built from a list of measured and predicted phases of these elements, in the same method. Most of those were relaxed by a learned potential and then loosely by DFT, which in a few left the potential's cell as it was.", "A label such as Ce1 counts that element's sites, in the structure's order.", "Our list of phases has no other structure of this formula, so none was compared.", "Nearly all the compounds of At from which the hull is built are copies of like elements' compounds, so a missing competing phase is likelier than usual.", "r²SCAN leaves the 4f electron of trivalent Ce at the Fermi level, which can make an insulator a metal. A partly filled 4f shell has several states in r²SCAN, and a calculation can end in one that is up to 0.1 eV per atom above the lowest. Spin–orbit coupling, left out unless a result names it, is strong in At. In our r²SCAN tests it raised four astatides' formation energies by 0.2 eV per At atom, lowered KAtF₄'s by as much, and narrowed the astatides' gaps by up to 0.9 eV.", "Astatine has no stable isotope, so this crystal is radioactive.", "Its gap is called direct or indirect in the zone of the magnetic cell, which is twice as large as the crystal's primitive cell and folds its bands.", "r²SCAN+rVV10 can choose the wrong magnetic order, or give one to a crystal that really has none.", "The moment on Ce is the spin alone, without the orbital moment, which opposes the spin and is usually larger."], "caution": "Some of these results are doubtful; see the notes after them.", "values": {"formation_energy_eV_per_atom": -1.763, "energy_above_hull_meV_per_atom": 12, "band_gap_eV": 1.02, "gap_is_direct": true, "least_direct_gap_eV": 1.02, "density_g_per_cm3": 6.71, "volume_Å3_per_atom": 35.56, "magnetic_order": "antiferromagnetic", "kind_of_order_is_decided_in_this_method": false, "net_moment_μB_per_formula_unit": 0.0, "dimensions_of_bonding": 3, "is_polar": false, "nearest_neighbours_Å": {"Ce–Br": 3.07, "Ce–At": 3.35}, "neighbours": {"Ce1": "6 Br at 3.07 Å and 3 At at 3.51 Å [CeBr₆At₃ tricapped trigonal prism]", "Ce2": "3 Br at 3.32 Å and 6 At at 3.35 Å [CeBr₃At₆ tricapped trigonal prism]", "At": "3 Ce (2 at 3.35 and 1 at 3.51 Å)", "Br": "3 Ce (2 at 3.07 and 1 at 3.32 Å)"}, "lowest_mixture_of_other_formulas": [{"formula": "CeAtBr2", "space_group": "P2_1/m", "share_of_atoms": 0.5, "formation_energy_eV_per_atom": -1.914, "structure_is_by_analogy": true}, {"formula": "CeAt2Br", "space_group": "P2_1/m", "share_of_atoms": 0.5, "formation_energy_eV_per_atom": -1.636, "structure_is_by_analogy": true}], "energy_above_that_mixture_meV_per_atom": 12}, "structure": {"cell": {"a": 8.516, "c": 4.529}, "sites": [["Ce", "1a", 0, 0, 0], ["Ce", "1d", "1/3", "2/3", 0.5], ["At", "3j", 0.0143, 0.419, 0], ["Br", "3k", 0.2451, 0.2407, 0.5]], "relaxed_in": "r²SCAN+rVV10", "before_relaxation": {"source": "a guess, made by putting other elements into another crystal's structure, with its cell estimated from like compounds, by learned potentials and a fit to DFT's volumes", "space_group": "P-6", "cell": {"a": 8.56, "c": 4.568}, "sites": [["Ce", "1a", 0, 0, 0], ["Ce", "1d", "1/3", "2/3", 0.5], ["At", "3j", 0.0265, 0.42, 0], ["Br", "3k", 0.2491, 0.2431, 0.5]]}}, "notes_on_the_results": {"notes": ["Through its 6 Br, Ce1 shares faces with 2 Ce, and corners with 6 Ce (Ce–Br–Ce 116°). Through its 3 Br, Ce2 shares corners with 6 Ce (Ce–Br–Ce 116°). That count leaves out At.", "The formation energy is relative to fcc Ce, solid At₂ (a calculated form, as the solid has never been made) and solid Br₂.", "The relaxed crystal is itself among the listed phases, one built by analogy with a form of Ce₂I₃Br₃.", "The magnetic order is undecided, since the states that were compared may fill their orbitals differently.", "Relaxing the crystal in its magnetic order failed or led to another order, so its structure is not its own minimum.", "Its bands and formation energy have no values with spin–orbit coupling, since the further runs for that didn't find the crystal's magnetic state again. In r²SCAN+rVV10 their gaps are 0.78 eV with it and 0.95 eV without it, on their own k-mesh.", "Beside the open 4f shell of trivalent Ce, the gap in r²SCAN+rVV10 usually opens at the 4f levels, and one of this size was typically a third of HSE06's in our tests."]}, "run_times": {"relaxation_and_ground_state": ["The learned potential PET-MAD, first guess at the structure, which DFT may not use (8 atoms): 20 s on 4 vCPUs (Intel Xeon).", "r²SCAN+rVV10 single point, 6 runs (8 atoms): from 1.8 min (54 k-points, light settings) to 11 min (54 k-points, spin-polarised) on 4 vCPUs (Intel Xeon), summing to 23 min.", "r²SCAN+rVV10 single point, 6 runs (spin-polarised): from 62 s (16 atoms, 3×3×3 k-mesh, light settings) to 13 min (32 atoms, 32 k-points, light settings) on 16 vCPUs, summing to 34 min.", "r²SCAN+rVV10 single point (32 atoms, 32 k-points, spin-polarised, light settings): 44 min on 32 vCPUs (Intel Xeon).", "r²SCAN+rVV10 relaxation, 2 runs (8 atoms, spin-polarised): 7.0 min (200 k-points, 2 steps) and 15 min (112 k-points, 26 steps) on 16 vCPUs (Intel Xeon).", "r²SCAN+rVV10 single point, with its SCF unconverged (32 atoms, 32 k-points, spin-polarised, light settings): 36 min on 16 vCPUs (Intel Xeon).", "r²SCAN+rVV10 relaxation, with its SCF unconverged, 4 runs (spin-polarised): from 1.9 min (8 atoms, 200 k-points) to 79 min (16 atoms, 3×3×3 k-mesh, 5 steps) on 16 vCPUs, summing to 1.8 h.", "r²SCAN+rVV10 single point with band energies, 3 runs (16 atoms, spin-polarised): from 10 min (3×3×3 k-mesh, bands at 10 k-points) to 21 min (100 k-points, bands at 17 k-points) on 16 vCPUs (Intel Xeon), summing to 43 min.", "r²SCAN+rVV10+SOC single point with band energies, with its SCF unconverged, 2 runs (16 atoms, 3×3×3 k-mesh): 35 min (with a search for the band edges over many further k-points) and 37 min (bands at 10 k-points) on 16 vCPUs (Intel Xeon).", "r²SCAN+rVV10+SOC single point with band energies, 2 runs (16 atoms, 3×3×3 k-mesh): 17 min (bands at 10 k-points) and 83 min (with a search for the band edges over many further k-points) on 16 vCPUs.", "Together these used 136 vCPU-hours."]}}